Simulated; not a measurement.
{"subject": "Diffusion of Si's own atoms, at charge 0, along the Σ11 (113)[1-10] symmetric tilt boundary of Si (diamond)", "series": ["Diffusion of the host's own atoms along grain boundaries of Si (diamond), in which the boundary changes"], "method": "Plane-wave PAW r²SCAN, at a cutoff of 300 eV, with no spin–orbit coupling, zero-point energy, tunnelling or entropy. The periodic cell has 240 sites and one defect, 11.5 Å from its images. Its size is fixed, as are the atoms at its second boundary, 16.9 Å away. The perfect crystal's cell has 216 sites, and meshes that are about as dense. A learned potential proposed the defect's forms and the hops between them, some of several atoms at once, within about 4.5 Å of the boundary. An optimiser of ours then relaxed on r²SCAN's forces the forms that might be lowest, and the forms and saddles of the lowest routes, aiming at 0.03 eV/Å, on 4 k-points and with a Gaussian smearing of 0.01 eV. Those runs had no spin. Hops in which atoms pass from site to site in a ring round the cell were left out. Each relaxed hop was traced from end to end, in steps that move no atom by more than about 0.7 Å, so a short one may have no points but its ends and its top. No frequencies were calculated. Each energy is a single point on 4 k-points, with a search for lower electronic states, extrapolated from a smearing of 0.01 eV. In the hybrids that search is the program's lighter one. The other methods are such single points on r²SCAN's deciding structures, on 4 k-points, scaled to their own volume of Si: HSE06 (300 eV, lengths × 0.999), DD-PBE0 (300 eV, lengths × 1.0024) and PBEsol (300 eV, lengths × 0.9978). Lengths, charges and moments are r²SCAN's. DD-PBE0 is a dielectric-dependent hybrid, whose share of exact exchange, 0.085, is one over r²SCAN's electronic permittivity of the host. Levels are means over the k-points, counted from the perfect crystal's valence edge. One with little share near the defect is the host's. A route is a chain of hops that carries the defect on without end, at least partly along the named direction, and its migration barrier is its highest point over that defect's lowest form. An activation energy adds the cost of forming that defect, with the host's atoms taken from or given to the perfect crystal.", "known_errors": "In random cases with a gap, a second search, twice as hard and on another potential, changed the easiest direction's value by 0.14 eV on average (10% of the mean value), and by over 0.1 eV in 2 of 12, and the other direction's by 0.05 eV on average (3% of the mean value), and by over 0.1 eV in 1 of 10. In tests, mostly of metals' grain boundaries, a new search in a cell of about twice the area changed the easiest direction's value by 0.15 eV on average (8% of the mean value), and by over 0.1 eV in 7 of 12, and the other direction's by 0.13 eV on average (6% of the mean value), and by over 0.1 eV in 3 of 11. One ordered boundary or interface at 0 K isn't a real one, which is more disordered and has many routes.", "lab_check": "Too few measurements could be compared to pass or fail our migration barriers in semiconductors. The mean error of r²SCAN was 1.39 eV for 5 activation energies of guests in polycrystalline Si, two of them of one guest (51% of their size, with 4 of ours too low). A dopant's measured one includes the cost of forming the defect that carries it, which a migration barrier doesn't. Counted instead from the dopant on its site, as we did only afterwards, As's two values are 30 and 33% too low.", "clean_boundary": {"method": "r²SCAN", "crystal": "diamond", "sigma": 11, "disorientation_deg": 50.48, "energy_J_m2": 0.454, "excess_volume_A": 0.49, "work_of_separation_J_m2": 2.76, "roomiest_hole_radius_A": 3.09, "roomiest_hole_radius_in_the_bulk_A": 2.36, "repeat_in_coincidence_cells": 2, "found_by": "A search of 7,319 trials on interatomic potentials, ranked by the learned PET-MAD, varied the grains' slide, the boundary's number of atoms and its repeat, at the crystal's composition. r²SCAN relaxed the lowest candidates, and this is the lowest of those that ended soundly, or the simplest that ties with it."}, "gap_of_the_perfect_crystal_eV": {"r²SCAN": 0.77, "HSE06": 1.13, "DD-PBE0": 0.99, "PBEsol": 0.47}, "doubts": ["Some of these results are doubtful; see the notes after them."], "in_the_perfect_crystal": [{"defect": "the Si vacancy", "searched": {"PET-MAD": {"starts": 5, "forms": 2, "paths": 6}, "r²SCAN": {"forms": 2, "paths": 1, "further_tops_looked_at": 1}}, "forms": [{"form": "A", "emptiest_Si_site_before_it_was_emptied": {"neighbours_A": {"Si": [2.36, 2.36, 2.36, 2.36]}, "next_atom_beyond_those_A": 3.85, "Voronoi_volume_A3": 20.2}, "nearest_atom_to_that_site_now_A": 2.09, "levels": {"r²SCAN": {"highest_filled": {"eV": -0.06, "share_near_the_defect": 0.19}, "lowest_empty": {"eV": 0.59, "share_near_the_defect": 0.39}}, "HSE06": {"highest_filled": {"eV": -0.03, "share_near_the_defect": 0.21}, "lowest_empty": {"eV": 0.92, "share_near_the_defect": 0.4}}}, "over_the_lowest_form_eV": {"r²SCAN": 0.0}}, {"form": "B", "emptiest_Si_site_before_it_was_emptied": {"neighbours_A": {"Si": [2.36, 2.36, 2.36, 2.36]}, "next_atom_beyond_those_A": 3.85, "Voronoi_volume_A3": 20.2}, "nearest_atom_to_that_site_now_A": 1.28, "host_atoms_well_off_their_sites": 1, "levels": {"r²SCAN": {"highest_filled": {"eV": 0.04, "share_near_the_defect": 0.17}, "lowest_empty": {"eV": 0.28, "share_near_the_defect": 0.28}, "cell_moment_muB": 2.0}}, "over_the_lowest_form_eV": {"r²SCAN": 0.29}}], "formation_energy_eV": {"r²SCAN": 4.06, "HSE06": 4.25, "DD-PBE0": 3.92, "PBEsol": 3.53}, "main_hops": [{"hop": 1, "between_forms": ["A", "B"], "atoms_that_move_A": [["Si", 1.05]], "Si_at_the_top": {"neighbours_A": {"Si": [2.65, 2.65, 2.66, 2.77, 2.77, 2.79]}, "next_atom_beyond_those_A": 3.99, "Voronoi_volume_A3": 20.3, "Bader_charge_e": 0.09, "moment_muB": 0.07}, "levels": {"r²SCAN": {"highest_filled": {"eV": 0.04, "share_near_the_defect": 0.28}, "lowest_empty": {"eV": 0.28, "share_near_the_defect": 0.44}, "cell_moment_muB": 2.0}, "HSE06": {"highest_filled": {"eV": 0.07, "share_near_the_defect": 0.3}, "lowest_empty": {"eV": 0.54, "share_near_the_defect": 0.48}, "cell_moment_muB": 2.0}}, "top": "Its higher end, as no barrier was found between the two.", "top_over_its_two_ends_eV": {"r²SCAN": [0.29, 0.0]}, "top_over_the_lowest_form_eV": {"r²SCAN": 0.29}}], "lowest_route_in_any_direction": {"hops_in_a_repeat": 4, "repeat_A": 3.85, "highest_hop": 1, "migration_barrier_eV": {"r²SCAN": 0.29, "HSE06": 0.38, "DD-PBE0": 0.33, "PBEsol": 0.17}}}, {"defect": "the Si interstitial", "searched": {"PET-MAD": {"starts": 64, "forms": 2, "paths": 94}, "r²SCAN": {"forms": 2, "paths": 22, "further_tops_looked_at": 22}}, "forms": [{"form": "A", "Si_atom_farthest_off_a_site": {"neighbours_A": {"Si": [2.37, 2.37, 2.37, 2.37, 2.38, 2.38]}, "next_atom_beyond_those_A": 3.45, "Voronoi_volume_A3": 16.1, "from_the_nearest_Si_site_A": 2.25, "Bader_charge_e": -0.2}, "host_atoms_well_off_their_sites": 1, "levels": {"r²SCAN": {"highest_filled": {"eV": 0.15, "share_near_the_defect": 0.43}, "lowest_empty": {"eV": 0.96, "share_near_the_defect": 0.06}}, "HSE06": {"highest_filled": {"eV": 0.28, "share_near_the_defect": 0.45}, "lowest_empty": {"eV": 1.33, "share_near_the_defect": 0.05}}}, "over_the_lowest_form_eV": {"r²SCAN": 0.0}}, {"form": "B", "Si_atom_farthest_off_a_site": {"neighbours_A": {"Si": [2.32, 2.39, 2.48, 2.48, 2.88, 2.89, 2.89]}, "next_atom_beyond_those_A": 3.36, "Voronoi_volume_A3": 18.3, "from_the_nearest_Si_site_A": 1.39, "Bader_charge_e": -0.12}, "host_atoms_well_off_their_sites": 2, "levels": {"r²SCAN": {"highest_filled": {"eV": -0.02, "share_near_the_defect": 0.33}, "lowest_empty": {"eV": 0.75, "share_near_the_defect": 0.32}}, "HSE06": {"highest_filled": {"eV": 0.05, "share_near_the_defect": 0.39}, "lowest_empty": {"eV": 1.13, "share_near_the_defect": 0.31}}}, "over_the_lowest_form_eV": {"r²SCAN": 0.06}}], "formation_energy_eV": {"r²SCAN": 4.13, "HSE06": 4.18, "DD-PBE0": 3.82, "PBEsol": 3.26}, "main_hops": [{"hop": 1, "between_forms": ["A", "A"], "atoms_that_move_A": [["Si", 2.23], ["Si", 2.23]], "Si_at_the_top": {"neighbours_A": {"Si": [2.24, 2.31, 2.47, 2.55, 2.58, 2.82]}, "next_atom_beyond_those_A": 2.99, "Voronoi_volume_A3": 16.8}, "levels": {"r²SCAN": {"highest_filled": {"share_near_the_defect": 0.57}, "lowest_empty": {"eV": 0.82, "share_near_the_defect": 0.36}}, "HSE06": {"highest_filled": {"eV": 0.42, "share_near_the_defect": 0.59}, "lowest_empty": {"eV": 1.19, "share_near_the_defect": 0.34}}}, "top_over_its_two_ends_eV": {"r²SCAN": [0.28, 0.28]}, "top_over_the_lowest_form_eV": {"r²SCAN": 0.28}}], "lowest_route_in_any_direction": {"hops_in_a_repeat": 1, "repeat_A": 3.85, "highest_hop": 1, "migration_barrier_eV": {"r²SCAN": 0.28, "HSE06": 0.32, "DD-PBE0": 0.3}}}], "at_the_boundary": [{"defect": "the Si vacancy", "searched": {"PET-MAD": {"starts": 44, "forms": 15, "paths": 41}, "r²SCAN": {"forms": 8, "paths": 4, "further_tops_looked_at": 11}}, "forms": [{"form": "A", "emptiest_Si_site_before_it_was_emptied": {"height_A": 0.0, "neighbours_A": {"Si": [2.36, 2.36, 2.37, 2.4]}, "next_atom_beyond_those_A": 3.64, "Voronoi_volume_A3": 21.8}, "nearest_atom_to_that_site_now_A": 2.11, "levels": {"r²SCAN": {"highest_filled": {"eV": -0.26, "share_near_the_defect": 0.16}, "lowest_empty": {"eV": 0.5, "share_near_the_defect": 0.44}}, "HSE06": {"highest_filled": {"eV": -0.21, "share_near_the_defect": 0.27}, "lowest_empty": {"eV": 0.85, "share_near_the_defect": 0.44}}}, "over_the_lowest_form_eV": {"r²SCAN": 0.0}}, {"form": "B", "emptiest_Si_site_before_it_was_emptied": {"height_A": 0.0, "neighbours_A": {"Si": [2.35, 2.35, 2.38, 2.42]}, "next_atom_beyond_those_A": 3.64, "Voronoi_volume_A3": 21.6}, "nearest_atom_to_that_site_now_A": 2.08, "levels": {"r²SCAN": {"highest_filled": {"eV": -0.26, "share_near_the_defect": 0.22}, "lowest_empty": {"eV": 0.54, "share_near_the_defect": 0.41}}, "HSE06": {"highest_filled": {"eV": -0.21, "share_near_the_defect": 0.29}, "lowest_empty": {"eV": 0.85, "share_near_the_defect": 0.43}}}, "over_the_lowest_form_eV": {"r²SCAN": 0.06}}, {"form": "C", "emptiest_Si_site_before_it_was_emptied": {"height_A": 1.84, "neighbours_A": {"Si": [2.35, 2.36, 2.38, 2.46]}, "next_atom_beyond_those_A": 3.52, "Voronoi_volume_A3": 21.6}, "nearest_atom_to_that_site_now_A": 2.02, "levels": {"r²SCAN": {"highest_filled": {"eV": -0.22, "share_near_the_defect": 0.36}, "lowest_empty": {"eV": 0.59, "share_near_the_defect": 0.44}}}, "over_the_lowest_form_eV": {"r²SCAN": 0.13}}, {"form": "D", "emptiest_Si_site_before_it_was_emptied": {"height_A": 1.83, "neighbours_A": {"Si": [2.36, 2.37, 2.41, 2.46]}, "next_atom_beyond_those_A": 3.5, "Voronoi_volume_A3": 21.9}, "nearest_atom_to_that_site_now_A": 1.99, "levels": {"r²SCAN": {"highest_filled": {"eV": -0.15, "share_near_the_defect": 0.38}, "lowest_empty": {"eV": 0.59, "share_near_the_defect": 0.43}}}, "over_the_lowest_form_eV": {"r²SCAN": 0.14}}, {"form": "E", "emptiest_Si_site_before_it_was_emptied": {"height_A": 3.8, "neighbours_A": {"Si": [2.34, 2.35, 2.36, 2.37]}, "next_atom_beyond_those_A": 3.71, "Voronoi_volume_A3": 20.6}, "nearest_atom_to_that_site_now_A": 2.06, "levels": {"r²SCAN": {"highest_filled": {"eV": -0.3, "share_near_the_defect": 0.08}, "lowest_empty": {"eV": 0.62, "share_near_the_defect": 0.38}}}, "over_the_lowest_form_eV": {"r²SCAN": 0.17}}, {"form": "F", "emptiest_Si_site_before_it_was_emptied": {"height_A": 3.76, "neighbours_A": {"Si": [2.35, 2.36, 2.38, 2.39]}, "next_atom_beyond_those_A": 3.71, "Voronoi_volume_A3": 20.9}, "nearest_atom_to_that_site_now_A": 2.1, "levels": {"r²SCAN": {"highest_filled": {"eV": -0.25, "share_near_the_defect": 0.22}, "lowest_empty": {"eV": 0.45, "share_near_the_defect": 0.42}}}, "over_the_lowest_form_eV": {"r²SCAN": 0.26}}, {"form": "G", "emptiest_Si_site_before_it_was_emptied": {"height_A": 2.0, "neighbours_A": {"Si": [2.37, 2.39, 2.41, 2.43]}, "next_atom_beyond_those_A": 3.73, "Voronoi_volume_A3": 22.6}, "nearest_atom_to_that_site_now_A": 2.15, "levels": {"r²SCAN": {"highest_filled": {"eV": -0.25, "share_near_the_defect": 0.22}, "lowest_empty": {"eV": 0.46, "share_near_the_defect": 0.43}}}, "over_the_lowest_form_eV": {"r²SCAN": 0.56}}, {"form": "H", "emptiest_Si_site_before_it_was_emptied": {"height_A": 3.23, "neighbours_A": {"Si": [2.36, 2.38, 2.39, 2.39]}, "next_atom_beyond_those_A": 3.81, "Voronoi_volume_A3": 20.7}, "nearest_atom_to_that_site_now_A": 2.03, "levels": {"r²SCAN": {"highest_filled": {"eV": -0.22, "share_near_the_defect": 0.2}, "lowest_empty": {"eV": 0.5, "share_near_the_defect": 0.44}}}, "over_the_lowest_form_eV": {"r²SCAN": 0.72}}], "formation_energy_eV": {"r²SCAN": 3.26, "HSE06": 3.44, "DD-PBE0": 3.17, "PBEsol": 2.95}, "main_hops": [{"hop": 1, "between_forms": ["E", "F"], "atoms_that_move_A": [["Si", 2.2], ["Si", 2.16]], "Si_at_the_top": {"height_A": 4.48, "neighbours_A": {"Si": [2.52, 2.59, 2.66, 2.69, 2.85, 2.98]}, "next_atom_beyond_those_A": 3.65, "Voronoi_volume_A3": 20.2, "Bader_charge_e": 0.04, "moment_muB": -0.01}, "levels": {"r²SCAN": {"highest_filled": {"eV": -0.13, "share_near_the_defect": 0.41}, "lowest_empty": {"eV": 0.25, "share_near_the_defect": 0.49}}}, "top_over_its_two_ends_eV": {"r²SCAN": [0.7, 0.61]}, "top_over_the_lowest_form_eV": {"r²SCAN": 0.87}}, {"hop": 2, "between_forms": ["E", "H"], "atoms_that_move_A": [["Si", 2.12], ["Si", 2.0], ["Si", 1.87]], "Si_at_the_top": {"height_A": 4.55, "neighbours_A": {"Si": [2.5, 2.6, 2.64, 2.7, 3.07, 3.27]}, "next_atom_beyond_those_A": 3.8, "Voronoi_volume_A3": 22.0, "Bader_charge_e": 0.01, "moment_muB": 0.01}, "levels": {"r²SCAN": {"highest_filled": {"eV": -0.13, "share_near_the_defect": 0.41}, "lowest_empty": {"eV": 0.25, "share_near_the_defect": 0.54}}}, "top_over_its_two_ends_eV": {"r²SCAN": [1.03, 0.47]}, "top_over_the_lowest_form_eV": {"r²SCAN": 1.2}}, {"hop": 3, "between_forms": ["F", "H"], "atoms_that_move_A": [["Si", 2.12]], "Si_at_the_top": {"height_A": 3.65, "neighbours_A": {"Si": [2.6, 2.61, 2.66, 2.73, 2.89, 3.11]}, "next_atom_beyond_those_A": 3.71, "Voronoi_volume_A3": 21.3, "Bader_charge_e": 0.03, "moment_muB": 0.0}, "levels": {"r²SCAN": {"highest_filled": {"eV": -0.09, "share_near_the_defect": 0.37}, "lowest_empty": {"eV": 0.19, "share_near_the_defect": 0.44}}, "HSE06": {"highest_filled": {"eV": -0.04, "share_near_the_defect": 0.4}, "lowest_empty": {"eV": 0.45, "share_near_the_defect": 0.48}}}, "top_over_its_two_ends_eV": {"r²SCAN": [1.25, 0.79]}, "top_over_the_lowest_form_eV": {"r²SCAN": 1.51}}], "lowest_route_along_[1-10]": {"hops_in_a_repeat": 3, "repeat_A": {"[1-10]": 5.77, "[33-2]": 6.38}, "highest_hop": 3, "migration_barrier_eV": {"r²SCAN": 1.51, "HSE06": 1.59, "DD-PBE0": 1.46, "PBEsol": 1.2}}, "lowest_route_along_[33-2]": {"hops_in_a_repeat": 3, "repeat_A": {"[1-10]": 5.77, "[33-2]": 6.38}, "highest_hop": 3, "migration_barrier_eV": {"r²SCAN": 1.51, "HSE06": 1.59, "DD-PBE0": 1.46, "PBEsol": 1.2}}}, {"defect": "the Si interstitial", "searched": {"PET-MAD": {"starts": 172, "forms": 40, "paths": 867}, "r²SCAN": {"forms": 11, "paths": 7, "further_tops_looked_at": 56}}, "forms": [{"form": "A", "Si_atom_farthest_off_a_site": {"height_A": 1.2, "neighbours_A": {"Si": [2.37, 2.46, 2.47]}, "next_atom_beyond_those_A": 2.85, "Voronoi_volume_A3": 23.8, "from_the_nearest_Si_site_A": 2.32, "Bader_charge_e": 0.03}, "host_atoms_well_off_their_sites": 1, "levels": {"r²SCAN": {"highest_filled": {"eV": 0.03, "share_near_the_defect": 0.47}, "lowest_empty": {"eV": 0.99, "share_near_the_defect": 0.18}}, "HSE06": {"highest_filled": {"eV": 0.11, "share_near_the_defect": 0.49}, "lowest_empty": {"eV": 1.36, "share_near_the_defect": 0.16}}}, "over_the_lowest_form_eV": {"r²SCAN": 0.0}}, {"form": "B", "Si_atom_farthest_off_a_site": {"height_A": 1.86, "neighbours_A": {"Si": [2.35, 2.41, 2.43, 2.49]}, "next_atom_beyond_those_A": 3.41, "Voronoi_volume_A3": 23.3, "from_the_nearest_Si_site_A": 1.36, "Bader_charge_e": -0.13}, "host_atoms_well_off_their_sites": 2, "levels": {"r²SCAN": {"highest_filled": {"eV": -0.18, "share_near_the_defect": 0.25}, "lowest_empty": {"eV": 0.78, "share_near_the_defect": 0.33}}, "HSE06": {"highest_filled": {"eV": -0.13, "share_near_the_defect": 0.28}, "lowest_empty": {"eV": 1.15, "share_near_the_defect": 0.33}}}, "over_the_lowest_form_eV": {"r²SCAN": 0.04}}, {"form": "C", "Si_atom_farthest_off_a_site": {"height_A": 0.51, "neighbours_A": {"Si": [2.35, 2.41, 2.56, 2.64]}, "next_atom_beyond_those_A": 3.24, "Voronoi_volume_A3": 24.9, "from_the_nearest_Si_site_A": 1.88}, "host_atoms_well_off_their_sites": 1, "levels": {"r²SCAN": {"highest_filled": {"eV": -0.14, "share_near_the_defect": 0.42}, "lowest_empty": {"eV": 0.91, "share_near_the_defect": 0.25}}}, "over_the_lowest_form_eV": {"r²SCAN": 0.07}}, {"form": "D", "Si_atom_farthest_off_a_site": {"height_A": 0.2, "neighbours_A": {"Si": [2.3, 2.33, 2.58]}, "next_atom_beyond_those_A": 3.19, "Voronoi_volume_A3": 24.1, "from_the_nearest_Si_site_A": 1.86, "Bader_charge_e": -0.0}, "host_atoms_well_off_their_sites": 1, "levels": {"r²SCAN": {"highest_filled": {"eV": -0.11, "share_near_the_defect": 0.42}, "lowest_empty": {"eV": 0.87, "share_near_the_defect": 0.27}}}, "over_the_lowest_form_eV": {"r²SCAN": 0.15}}, {"form": "E", "Si_atom_farthest_off_a_site": {"height_A": 1.91, "neighbours_A": {"Si": [2.31, 2.4, 2.5, 2.56, 2.6]}, "next_atom_beyond_those_A": 2.95, "Voronoi_volume_A3": 18.0, "from_the_nearest_Si_site_A": 1.38, "Bader_charge_e": -0.2}, "host_atoms_well_off_their_sites": 2, "levels": {"r²SCAN": {"highest_filled": {"eV": 0.01, "share_near_the_defect": 0.48}, "lowest_empty": {"eV": 0.99, "share_near_the_defect": 0.21}}}, "over_the_lowest_form_eV": {"r²SCAN": 0.19}}, {"form": "F", "Si_atom_farthest_off_a_site": {"height_A": 0.2, "neighbours_A": {"Si": [2.3, 2.33, 2.57]}, "next_atom_beyond_those_A": 2.89, "Voronoi_volume_A3": 20.3, "from_the_nearest_Si_site_A": 1.66, "Bader_charge_e": -0.09}, "host_atoms_well_off_their_sites": 2, "levels": {"r²SCAN": {"highest_filled": {"eV": -0.14, "share_near_the_defect": 0.46}, "lowest_empty": {"eV": 0.85, "share_near_the_defect": 0.35}}}, "over_the_lowest_form_eV": {"r²SCAN": 0.22}}, {"form": "G", "Si_atom_farthest_off_a_site": {"height_A": 0.08, "neighbours_A": {"Si": [2.3, 2.43, 2.53, 2.58]}, "next_atom_beyond_those_A": 3.03, "Voronoi_volume_A3": 24.7, "from_the_nearest_Si_site_A": 2.16, "Bader_charge_e": 0.04}, "host_atoms_well_off_their_sites": 1, "levels": {"r²SCAN": {"highest_filled": {"eV": 0.27, "share_near_the_defect": 0.47}, "lowest_empty": {"eV": 1.02, "share_near_the_defect": 0.06}}}, "over_the_lowest_form_eV": {"r²SCAN": 0.27}}, {"form": "H", "Si_atom_farthest_off_a_site": {"height_A": 0.0, "neighbours_A": {"Si": [2.26, 2.42, 2.43]}, "next_atom_beyond_those_A": 2.9, "Voronoi_volume_A3": 24.8, "from_the_nearest_Si_site_A": 2.03, "Bader_charge_e": 0.21}, "host_atoms_well_off_their_sites": 1, "levels": {"r²SCAN": {"highest_filled": {"eV": 0.23, "share_near_the_defect": 0.5}, "lowest_empty": {"eV": 1.02, "share_near_the_defect": 0.1}}}, "over_the_lowest_form_eV": {"r²SCAN": 0.35}}], "formation_energy_eV": {"r²SCAN": 2.51, "HSE06": 2.58, "DD-PBE0": 2.34, "PBEsol": 1.94}, "main_hops": [{"hop": 1, "between_forms": ["C", "D"], "atoms_that_move_A": [["Si", 1.03]], "Si_at_the_top": {"height_A": 0.02, "neighbours_A": {"Si": [2.34, 2.4, 2.49, 2.85]}, "next_atom_beyond_those_A": 3.38, "Voronoi_volume_A3": 24.2}, "levels": {"r²SCAN": {"highest_filled": {"eV": -0.1, "share_near_the_defect": 0.46}, "lowest_empty": {"eV": 0.97, "share_near_the_defect": 0.19}}}, "top_over_its_two_ends_eV": {"r²SCAN": [0.1, 0.02]}, "top_over_the_lowest_form_eV": {"r²SCAN": 0.17}}, {"hop": 2, "between_forms": ["B", "A"], "atoms_that_move_A": [["Si", 1.57], ["Si", 1.29]], "Si_at_the_top": {"height_A": 1.9, "neighbours_A": {"Si": [2.35, 2.36, 2.51]}, "next_atom_beyond_those_A": 2.97, "Voronoi_volume_A3": 23.1, "Bader_charge_e": 0.0}, "levels": {"r²SCAN": {"highest_filled": {"eV": 0.05, "share_near_the_defect": 0.53}, "lowest_empty": {"eV": 0.84, "share_near_the_defect": 0.47}}}, "top_over_its_two_ends_eV": {"r²SCAN": [0.22, 0.26]}, "top_over_the_lowest_form_eV": {"r²SCAN": 0.26}}, {"hop": 3, "between_forms": ["C", "G"], "atoms_that_move_A": [["Si", 0.96]], "Si_at_the_top": {"neighbours_A": {"Si": [2.39, 2.44, 2.5, 2.63]}, "next_atom_beyond_those_A": 3.14, "Voronoi_volume_A3": 24.8, "Bader_charge_e": -0.01}, "levels": {"r²SCAN": {"highest_filled": {"eV": 0.33, "share_near_the_defect": 0.51}, "lowest_empty": {"eV": 1.0, "share_near_the_defect": 0.18}}}, "top_over_its_two_ends_eV": {"r²SCAN": [0.21, 0.02]}, "top_over_the_lowest_form_eV": {"r²SCAN": 0.29}}, {"hop": 4, "between_forms": ["G", "A"], "atoms_that_move_A": [["Si", 2.16]], "Si_at_the_top": {"height_A": 1.13, "neighbours_A": {"Si": [2.53, 2.54]}, "next_atom_beyond_those_A": 2.84, "Voronoi_volume_A3": 25.0, "Bader_charge_e": -0.01}, "levels": {"r²SCAN": {"highest_filled": {"eV": 0.32, "share_near_the_defect": 0.58}, "lowest_empty": {"eV": 0.82, "share_near_the_defect": 0.39}}}, "top_over_its_two_ends_eV": {"r²SCAN": [0.1, 0.37]}, "top_over_the_lowest_form_eV": {"r²SCAN": 0.37}}, {"hop": 5, "between_forms": ["B", "A"], "atoms_that_move_A": [["Si", 2.41], ["Si", 1.95], ["Si", 1.29]], "Si_at_the_top": {"height_A": 1.8, "neighbours_A": {"Si": [2.39, 2.41, 2.5]}, "next_atom_beyond_those_A": 2.94, "Voronoi_volume_A3": 23.0, "Bader_charge_e": 0.01}, "levels": {"r²SCAN": {"highest_filled": {"eV": 0.17, "share_near_the_defect": 0.55}, "lowest_empty": {"eV": 0.84, "share_near_the_defect": 0.45}}, "HSE06": {"highest_filled": {"eV": 0.28, "share_near_the_defect": 0.57}, "lowest_empty": {"eV": 1.21, "share_near_the_defect": 0.44}}}, "top_over_its_two_ends_eV": {"r²SCAN": [0.36, 0.39]}, "top_over_the_lowest_form_eV": {"r²SCAN": 0.39}}, {"hop": 6, "between_forms": ["D", "A"], "atoms_that_move_A": [["Si", 1.77], ["Si", 1.69]], "Si_at_the_top": {"height_A": 0.02, "neighbours_A": {"Si": [2.34, 2.34, 2.34, 2.49]}, "next_atom_beyond_those_A": 3.36, "Voronoi_volume_A3": 23.1, "Bader_charge_e": -0.29}, "levels": {"r²SCAN": {"highest_filled": {"eV": -0.06, "share_near_the_defect": 0.51}, "lowest_empty": {"eV": 0.65, "share_near_the_defect": 0.49}}, "HSE06": {"highest_filled": {"eV": 0.0, "share_near_the_defect": 0.53}, "lowest_empty": {"eV": 1.03, "share_near_the_defect": 0.48}}}, "top_over_its_two_ends_eV": {"r²SCAN": [0.3, 0.45]}, "top_over_the_lowest_form_eV": {"r²SCAN": 0.45}}], "lowest_route_along_[1-10]": {"hops_in_a_repeat": 2, "repeat_A": {"[1-10]": 7.7, "[33-2]": 0.0}, "highest_hop": 5, "migration_barrier_eV": {"r²SCAN": 0.39, "HSE06": 0.4, "DD-PBE0": 0.37, "PBEsol": 0.34}}, "lowest_route_along_[33-2]": {"hops_in_a_repeat": 4, "repeat_A": {"[1-10]": 1.93, "[33-2]": 6.38}, "highest_hop": 6, "migration_barrier_eV": {"r²SCAN": 0.45, "HSE06": 0.44, "DD-PBE0": 0.42, "PBEsol": 0.51}}}], "result": {"in the perfect crystal": {"carried_in_r²SCAN_by": "the Si vacancy", "activation_energy_eV": {"r²SCAN": 4.35, "HSE06": 4.5, "DD-PBE0": 4.12, "PBEsol": 3.58}}, "along [1-10]": {"carried_in_r²SCAN_by": "the Si interstitial", "activation_energy_eV": {"r²SCAN": 2.9, "HSE06": 2.97, "DD-PBE0": 2.71, "PBEsol": 2.28}}, "along [33-2]": {"carried_in_r²SCAN_by": "the Si interstitial", "activation_energy_eV": {"r²SCAN": 2.96, "HSE06": 3.02, "DD-PBE0": 2.77, "PBEsol": 2.44}}, "easiest_direction_less_the_perfect_crystal_eV": {"r²SCAN": -1.45, "HSE06": -1.53, "DD-PBE0": -1.4}, "log10_rates": {"about": "The common logarithm of (kT/h) exp(−E/kT), per second, with that activation energy as E. The prefactor is assumed, and entropies and correlation are left out, so it may be off by a few powers of ten.", "at_400_C": {"easiest direction": {"r²SCAN": -8.6, "HSE06": -9.1, "DD-PBE0": -7.1, "PBEsol": -3.9, "spread": 5.2}, "perfect crystal": {"r²SCAN": -19.4, "HSE06": -20.5, "DD-PBE0": -17.7, "PBEsol": -13.7, "spread": 6.8}}, "at_1000_C": {"easiest direction": {"r²SCAN": 1.9, "HSE06": 1.7, "DD-PBE0": 2.7, "PBEsol": 4.4, "spread": 2.7}, "perfect crystal": {"r²SCAN": -3.8, "HSE06": -4.4, "DD-PBE0": -2.9, "PBEsol": -0.7, "spread": 3.7}}}}, "structures": {"of": "the Si interstitial, at the boundary, relaxed in r²SCAN", "cell_A": [[9.6241, 6.3839, 0.0], [-3.8497, 12.7679, 0.0], [0.0, 0.0, 33.8121]], "boundary_at_z_A": 16.91, "symbols": "Si Si Si Si Si Si Si Si Si Si Si Si Si Si Si Si Si Si Si Si Si Si Si Si Si Si Si Si Si Si Si Si Si Si Si Si Si Si Si Si Si Si Si Si Si Si Si Si Si Si Si Si Si Si Si Si Si Si Si Si Si Si Si Si Si Si Si Si Si Si Si Si Si Si Si Si Si Si Si Si Si Si Si Si Si Si Si Si Si Si Si Si Si Si Si Si Si Si Si Si Si Si Si Si Si Si Si Si Si Si Si Si Si Si Si Si Si Si Si Si Si Si Si Si Si Si Si Si Si Si Si Si Si Si Si Si Si Si Si Si Si Si Si Si Si Si Si Si Si Si Si Si Si Si Si Si Si Si Si Si Si Si Si Si Si Si Si Si Si Si Si Si Si Si Si Si Si Si Si Si Si Si Si Si Si Si Si Si Si Si Si Si Si Si Si Si Si Si Si Si Si Si Si Si Si Si Si Si Si Si Si Si Si Si Si Si Si Si Si Si Si Si Si Si Si Si Si Si Si Si Si Si Si Si Si Si Si Si Si Si Si", "lowest_form_A": [[4.8, 5.79, 0.0], [2.8, 4.47, 0.0], [8.7, 6.03, 0.0], [6.86, 4.53, 0.0], [2.2, 3.12, 1.83], [7.44, 3.18, 1.84], [2.82, 0.79, 2.0], [2.82, 0.79, 31.82], [7.44, 3.18, 31.97], [2.2, 3.12, 31.98], [6.72, 12.17, 0.0], [4.72, 10.86, 0.0], [10.63, 12.41, 0.0], [8.78, 10.91, 0.0], [4.13, 9.5, 1.83], [9.37, 9.57, 1.84], [4.75, 7.17, 2.0], [4.75, 7.17, 31.82], [9.37, 9.57, 31.97], [4.13, 9.5, 31.98], [8.65, 18.56, 0.0], [6.65, 17.24, 0.0], [12.55, 18.8, 0.0], [10.71, 17.3, 0.0], [6.05, 15.88, 1.83], [11.29, 15.95, 1.84], [6.67, 13.56, 2.0], [6.67, 13.56, 31.82], [11.29, 15.95, 31.97], [6.05, 15.88, 31.98], [6.79, 0.9, 2.02], [4.82, 0.35, 3.23], [0.94, 0.2, 3.32], [6.81, 4.4, 3.76], [2.82, 4.28, 3.8], [4.84, 3.76, 4.91], [8.64, 3.78, 5.1], [4.82, 1.44, 5.32], [0.95, 1.43, 5.36], [2.9, 0.87, 6.56], [6.72, 0.84, 6.59], [4.82, 4.93, 6.98], [8.66, 4.93, 7.12], [2.92, 4.34, 8.27], [6.71, 4.35, 8.29], [2.92, 2.01, 8.62], [6.7, 2.02, 8.63], [0.97, 1.42, 9.79], [4.8, 1.44, 9.92], [2.91, 5.52, 10.32], [6.72, 5.5, 10.35], [8.68, 4.93, 11.55], [4.8, 4.92, 11.59], [1.0, 2.56, 11.82], [4.79, 2.61, 11.99], [2.84, 1.98, 13.2], [8.69, 6.18, 13.59], [4.81, 6.01, 13.69], [2.82, 5.48, 14.89], [6.81, 5.6, 14.92], [2.1, 3.23, 15.07], [7.49, 3.3, 15.08], [6.84, 2.02, 16.96], [0.96, 0.37, 16.9], [4.84, 0.44, 16.74], [2.76, 1.98, 16.96], [7.47, 3.33, 18.79], [2.13, 3.26, 18.8], [6.8, 5.62, 18.92], [2.84, 5.51, 18.95], [4.81, 6.06, 20.15], [8.69, 6.2, 20.23], [2.81, 2.0, 20.68], [6.81, 2.12, 20.72], [4.79, 2.64, 21.83], [0.98, 2.61, 22.02], [4.8, 4.96, 22.23], [8.68, 4.96, 22.27], [6.72, 5.52, 23.47], [2.9, 5.55, 23.5], [4.8, 1.46, 23.89], [0.96, 1.46, 24.04], [6.7, 2.04, 25.18], [2.92, 2.04, 25.2], [6.71, 4.37, 25.53], [2.92, 4.37, 25.54], [8.66, 4.95, 26.7], [4.82, 4.95, 26.83], [6.72, 0.86, 27.23], [2.9, 0.88, 27.25], [0.95, 1.44, 28.45], [4.82, 1.45, 28.5], [8.64, 3.79, 28.71], [4.84, 3.77, 28.9], [2.82, 4.29, 30.02], [6.81, 4.41, 30.06], [0.94, 0.21, 30.49], [4.82, 0.35, 30.59], [6.79, 0.9, 31.79], [8.72, 7.28, 2.02], [6.74, 6.73, 3.23], [2.87, 6.58, 3.32], [8.74, 10.78, 3.76], [4.75, 10.67, 3.8], [6.76, 10.14, 4.91], [10.57, 10.17, 5.1], [6.75, 7.82, 5.31], [2.87, 7.81, 5.36], [4.83, 7.25, 6.55], [8.64, 7.23, 6.59], [6.74, 11.31, 6.98], [10.58, 11.32, 7.12], [4.85, 10.73, 8.27], [8.63, 10.73, 8.28], [4.84, 8.4, 8.61], [8.63, 8.4, 8.64], [2.9, 7.81, 9.78], [6.73, 7.82, 9.91], [4.83, 11.9, 10.31], [8.64, 11.88, 10.35], [10.6, 11.29, 11.54], [6.72, 11.31, 11.59], [2.92, 8.96, 11.79], [6.71, 8.99, 11.98], [8.72, 8.47, 13.09], [4.74, 8.34, 13.14], [10.59, 12.52, 13.57], [6.71, 12.42, 13.68], [4.74, 11.85, 14.88], [8.71, 11.98, 14.9], [4.11, 9.56, 15.06], [9.28, 9.65, 15.07], [8.76, 8.3, 16.92], [2.85, 6.73, 16.92], [6.76, 6.98, 16.92], [4.69, 8.24, 16.91], [9.32, 9.67, 18.76], [4.1, 9.6, 18.74], [8.72, 11.99, 18.91], [4.75, 11.88, 18.92], [6.72, 12.44, 20.14], [10.6, 12.59, 20.23], [4.73, 8.38, 20.67], [8.72, 8.5, 20.72], [6.7, 9.02, 21.83], [2.9, 9.0, 22.01], [6.72, 11.34, 22.22], [10.6, 11.35, 22.27], [8.64, 11.91, 23.47], [4.83, 11.93, 23.5], [6.72, 7.84, 23.9], [2.89, 7.84, 24.03], [8.62, 8.42, 25.18], [4.84, 8.42, 25.2], [8.63, 10.75, 25.53], [4.84, 10.75, 25.54], [10.58, 11.33, 26.7], [6.74, 11.33, 26.83], [8.64, 7.24, 27.23], [4.83, 7.27, 27.26], [2.87, 7.82, 28.46], [6.75, 7.84, 28.5], [10.57, 10.18, 28.71], [6.76, 10.15, 28.9], [4.75, 10.67, 30.02], [8.74, 10.79, 30.06], [2.87, 6.59, 30.5], [6.74, 6.74, 30.58], [8.72, 7.29, 31.79], [10.64, 13.67, 2.02], [8.67, 13.11, 3.23], [4.79, 12.97, 3.32], [10.66, 17.17, 3.76], [6.67, 17.05, 3.8], [8.69, 16.52, 4.91], [12.49, 16.55, 5.1], [8.67, 14.21, 5.32], [4.8, 14.2, 5.36], [6.75, 13.63, 6.56], [10.57, 13.61, 6.58], [8.67, 17.7, 6.98], [12.51, 17.7, 7.12], [6.77, 17.11, 8.27], [10.56, 17.11, 8.28], [6.76, 14.78, 8.62], [10.55, 14.78, 8.63], [4.81, 14.2, 9.8], [8.65, 14.2, 9.91], [6.75, 18.28, 10.31], [10.57, 18.27, 10.34], [12.53, 17.7, 11.53], [8.65, 17.7, 11.58], [4.81, 15.34, 11.83], [8.64, 15.37, 11.98], [10.66, 14.8, 13.06], [6.67, 14.74, 13.14], [12.52, 18.92, 13.58], [8.67, 18.79, 13.67], [6.7, 18.26, 14.88], [10.66, 18.19, 14.85], [6.09, 15.97, 15.06], [11.28, 15.92, 15.02], [10.68, 14.66, 16.9], [4.74, 13.13, 16.9], [8.66, 13.35, 16.91], [6.6, 14.62, 16.92], [11.27, 16.05, 18.72], [6.06, 15.99, 18.76], [10.66, 18.39, 18.89], [6.69, 18.28, 18.93], [8.66, 18.83, 20.13], [12.53, 18.97, 20.22], [6.67, 14.76, 20.68], [10.65, 14.89, 20.7], [8.64, 15.41, 21.83], [4.84, 15.38, 22.02], [8.65, 17.73, 22.22], [12.52, 17.74, 22.27], [10.57, 18.29, 23.47], [6.76, 18.32, 23.5], [8.66, 14.23, 23.9], [4.82, 14.22, 24.03], [10.55, 14.81, 25.18], [6.77, 14.81, 25.2], [10.56, 17.14, 25.53], [6.77, 17.14, 25.54], [12.51, 17.72, 26.7], [8.67, 17.72, 26.83], [10.57, 13.63, 27.23], [6.75, 13.65, 27.26], [4.8, 14.21, 28.45], [8.67, 14.22, 28.5], [12.49, 16.56, 28.71], [8.69, 16.54, 28.9], [6.67, 17.06, 30.02], [10.66, 17.18, 30.06], [4.79, 12.98, 30.49], [8.67, 13.12, 30.58], [10.64, 13.67, 31.79], [6.78, 2.09, 13.16], [4.8, 2.58, 15.7]], "top_of_the_easiest_route_A": [[4.8, 5.79, 0.0], [2.8, 4.47, 0.0], [8.7, 6.03, 0.0], [6.86, 4.53, 0.0], [2.2, 3.12, 1.83], [7.44, 3.18, 1.84], [2.82, 0.79, 2.0], [2.82, 0.79, 31.82], [7.44, 3.18, 31.97], [2.2, 3.12, 31.98], [6.72, 12.17, 0.0], [4.72, 10.86, 0.0], [10.63, 12.41, 0.0], [8.78, 10.91, 0.0], [4.13, 9.5, 1.83], [9.37, 9.57, 1.84], [4.75, 7.17, 2.0], [4.75, 7.17, 31.82], [9.37, 9.57, 31.97], [4.13, 9.5, 31.98], [8.65, 18.56, 0.0], [6.65, 17.24, 0.0], [12.55, 18.8, 0.0], [10.71, 17.3, 0.0], [6.05, 15.88, 1.83], [11.29, 15.95, 1.84], [6.67, 13.56, 2.0], [6.67, 13.56, 31.82], [11.29, 15.95, 31.97], [6.05, 15.88, 31.98], [6.79, 0.9, 2.02], [4.82, 0.35, 3.23], [0.94, 0.2, 3.32], [6.81, 4.4, 3.76], [2.83, 4.28, 3.8], [4.84, 3.76, 4.92], [8.64, 3.78, 5.1], [4.84, 1.44, 5.33], [0.95, 1.43, 5.36], [2.9, 0.87, 6.55], [6.74, 0.85, 6.61], [4.83, 4.93, 6.99], [8.66, 4.93, 7.12], [2.92, 4.35, 8.27], [6.72, 4.34, 8.3], [2.92, 2.02, 8.61], [6.74, 2.02, 8.67], [0.97, 1.43, 9.78], [4.8, 1.43, 9.9], [2.91, 5.52, 10.31], [6.73, 5.49, 10.36], [8.68, 4.94, 11.57], [4.8, 4.93, 11.59], [0.98, 2.58, 11.81], [4.77, 2.61, 11.96], [6.77, 2.07, 13.08], [2.81, 1.96, 13.14], [8.66, 6.15, 13.61], [4.78, 6.05, 13.66], [2.82, 5.48, 14.88], [6.75, 5.62, 14.91], [2.19, 3.19, 15.06], [6.77, 1.9, 16.93], [0.94, 0.42, 16.96], [4.8, 0.58, 16.93], [2.78, 1.9, 16.93], [7.4, 3.28, 18.75], [2.18, 3.24, 18.76], [6.79, 5.61, 18.91], [2.83, 5.51, 18.94], [4.8, 6.06, 20.14], [8.67, 6.2, 20.23], [2.8, 2.0, 20.67], [6.78, 2.11, 20.71], [4.78, 2.64, 21.83], [0.97, 2.61, 22.01], [4.79, 4.96, 22.23], [8.66, 4.97, 22.27], [6.71, 5.53, 23.47], [2.9, 5.55, 23.5], [4.8, 1.46, 23.9], [0.96, 1.46, 24.03], [6.7, 2.04, 25.18], [2.91, 2.04, 25.2], [6.7, 4.37, 25.53], [2.92, 4.37, 25.54], [8.65, 4.95, 26.7], [4.81, 4.95, 26.83], [6.71, 0.86, 27.23], [2.9, 0.88, 27.26], [0.94, 1.44, 28.45], [4.82, 1.45, 28.5], [8.64, 3.79, 28.72], [4.83, 3.77, 28.9], [2.82, 4.29, 30.01], [6.81, 4.41, 30.06], [0.94, 0.21, 30.49], [4.82, 0.35, 30.58], [6.79, 0.9, 31.79], [8.72, 7.28, 2.02], [6.74, 6.73, 3.23], [2.87, 6.58, 3.31], [8.74, 10.78, 3.76], [4.75, 10.67, 3.8], [6.76, 10.14, 4.91], [10.57, 10.16, 5.1], [6.75, 7.82, 5.31], [2.89, 7.81, 5.35], [4.84, 7.25, 6.56], [8.65, 7.22, 6.58], [6.75, 11.32, 6.98], [10.59, 11.31, 7.11], [4.85, 10.74, 8.28], [8.64, 10.72, 8.28], [4.86, 8.4, 8.62], [8.64, 8.4, 8.63], [2.9, 7.82, 9.78], [6.74, 7.8, 9.92], [4.84, 11.91, 10.32], [8.65, 11.88, 10.33], [10.6, 11.32, 11.54], [6.73, 11.29, 11.58], [2.9, 8.97, 11.8], [6.73, 8.98, 11.99], [8.74, 8.45, 13.11], [4.74, 8.37, 13.14], [10.6, 12.56, 13.58], [6.76, 12.36, 13.67], [4.76, 11.87, 14.86], [8.74, 11.93, 14.9], [4.11, 9.59, 15.06], [9.36, 9.63, 15.07], [8.74, 8.31, 16.91], [2.84, 6.74, 16.9], [6.74, 6.99, 16.91], [4.68, 8.25, 16.9], [9.34, 9.68, 18.74], [4.1, 9.6, 18.74], [8.72, 12.0, 18.9], [4.75, 11.89, 18.92], [6.72, 12.45, 20.13], [10.59, 12.59, 20.23], [4.73, 8.39, 20.66], [8.72, 8.5, 20.71], [6.7, 9.03, 21.82], [2.9, 8.99, 22.01], [6.72, 11.35, 22.22], [10.59, 11.35, 22.27], [8.64, 11.91, 23.47], [4.82, 11.93, 23.5], [6.72, 7.85, 23.89], [2.88, 7.84, 24.03], [8.62, 8.42, 25.18], [4.84, 8.42, 25.19], [8.62, 10.75, 25.53], [4.84, 10.75, 25.54], [10.58, 11.33, 26.69], [6.74, 11.33, 26.83], [8.64, 7.24, 27.23], [4.82, 7.27, 27.25], [2.87, 7.82, 28.45], [6.74, 7.84, 28.5], [10.56, 10.18, 28.71], [6.76, 10.15, 28.9], [4.74, 10.67, 30.02], [8.73, 10.79, 30.06], [2.87, 6.59, 30.49], [6.74, 6.74, 30.58], [8.71, 7.29, 31.79], [10.64, 13.67, 2.02], [8.67, 13.12, 3.23], [4.79, 12.97, 3.32], [10.66, 17.17, 3.76], [6.67, 17.05, 3.8], [8.69, 16.52, 4.91], [12.5, 16.55, 5.1], [8.67, 14.21, 5.31], [4.8, 14.2, 5.36], [6.75, 13.64, 6.56], [10.58, 13.61, 6.56], [8.67, 17.7, 6.98], [12.52, 17.7, 7.12], [6.77, 17.12, 8.28], [10.56, 17.12, 8.28], [6.76, 14.78, 8.62], [10.58, 14.78, 8.6], [4.85, 14.22, 9.86], [8.68, 14.19, 9.85], [6.76, 18.29, 10.32], [10.57, 18.27, 10.34], [12.52, 17.71, 11.54], [8.65, 17.68, 11.59], [4.89, 15.37, 11.92], [8.66, 15.34, 11.9], [10.64, 14.86, 13.09], [6.8, 14.69, 13.21], [12.52, 18.93, 13.58], [8.64, 18.77, 13.68], [6.67, 18.3, 14.99], [10.64, 18.36, 14.92], [7.94, 15.59, 15.1], [11.27, 16.04, 15.06], [10.68, 14.69, 16.9], [4.74, 13.14, 16.88], [8.7, 13.35, 16.85], [6.59, 14.64, 16.98], [11.26, 16.04, 18.74], [5.99, 16.03, 18.76], [10.63, 18.36, 18.92], [6.68, 18.29, 18.95], [8.65, 18.82, 20.16], [12.52, 18.96, 20.23], [6.65, 14.78, 20.67], [10.64, 14.88, 20.71], [8.63, 15.41, 21.83], [4.82, 15.38, 22.01], [8.64, 17.72, 22.24], [12.52, 17.73, 22.27], [10.57, 18.29, 23.48], [6.75, 18.31, 23.5], [8.65, 14.23, 23.89], [4.81, 14.23, 24.03], [10.55, 14.81, 25.18], [6.76, 14.81, 25.2], [10.55, 17.14, 25.53], [6.76, 17.14, 25.55], [12.5, 17.72, 26.7], [8.66, 17.72, 26.83], [10.56, 13.63, 27.22], [6.75, 13.65, 27.25], [4.79, 14.21, 28.45], [8.67, 14.22, 28.5], [12.49, 16.56, 28.71], [8.68, 16.54, 28.9], [6.67, 17.06, 30.02], [10.66, 17.18, 30.06], [4.79, 12.98, 30.49], [8.67, 13.12, 30.58], [10.64, 13.67, 31.79], [7.19, 3.26, 15.06], [9.51, 3.49, 15.46]]}, "notes_on_the_results": {"doubts": ["For the Si vacancy, at the boundary: the final single point at its highest point along [1-10] is magnetic, which lowers it by 0.05 eV in r²SCAN, and it wasn't relaxed in that state.", "For the Si vacancy, at the boundary: the final single point at its highest point along [33-2] is magnetic, which lowers it by 0.05 eV in r²SCAN, and it wasn't relaxed in that state.", "For the Si vacancy, in the perfect crystal: the final single point at its highest point in any direction is magnetic, which lowers it by 0.08 eV in r²SCAN, and it wasn't relaxed in that state."]}, "run_times": ["search for forms and paths on the learned potential PET-MAD, 3 runs (217 to 241 atoms): 4 to 9,635 s each on 16 vCPUs (AMD EPYC, Intel Xeon).", "r²SCAN relaxations of forms, paths and saddles in the DFT code, 111 runs (215 to 241 atoms): 52 to 12,472 s each on 8 vCPUs (AMD EPYC, AMD EPYC 9755, Intel Xeon, Intel Xeon 6975P-C).", "search for forms and paths on the learned potential PET-MAD, 53 runs (215 to 241 atoms): 2 to 3,067 s each on 8 vCPUs (AMD EPYC, Intel Xeon).", "r²SCAN single point, with a search for lower electronic states, in the DFT code, 26 runs (239 to 241 atoms): 13 to 42 s each on one H100.", "HSE06 stresses of the perfect crystal, for its lattice, in the DFT code (2 atoms): 7 s on 16 vCPUs (AMD EPYC).", "HSE06 single point, with a search for lower electronic states, in the DFT code, 12 runs (216 to 241 atoms): 23 to 172 s each on one H100.", "r²SCAN electronic permittivity of the perfect crystal (2 atoms): 3 s on 16 vCPUs (AMD EPYC).", "DD-PBE0 stresses of the perfect crystal, for its lattice, in the DFT code (2 atoms): 12 s on 16 vCPUs (AMD EPYC).", "DD-PBE0 single point, with a search for lower electronic states, in the DFT code, 11 runs (217 to 241 atoms): 25 to 56 s each on one H100.", "PBEsol stresses of the perfect crystal, for its lattice, in the DFT code (2 atoms): 3 s on 16 vCPUs (AMD EPYC).", "PBEsol single point, with a search for lower electronic states, in the DFT code, 8 runs (239 to 241 atoms): 13 to 19 s each on one H100.", "r²SCAN band edges of the perfect crystal (2 atoms): 3 s on 16 vCPUs (AMD EPYC).", "HSE06 band edges of the perfect crystal (2 atoms): 5 s on 16 vCPUs (AMD EPYC).", "DD-PBE0 band edges of the perfect crystal (2 atoms): 5 s on 16 vCPUs (AMD EPYC).", "PBEsol band edges of the perfect crystal (2 atoms): 3 s on 16 vCPUs (AMD EPYC).", "r²SCAN single point, with a search for lower electronic states, in the DFT code, 6 runs (215 to 217 atoms): 214 to 1,288 s each on 8 vCPUs (AMD EPYC, AMD EPYC 9755, Intel Xeon).", "HSE06 single point, with a search for lower electronic states, in the DFT code, 2 runs (215 atoms): 22 to 56 s each on one H200.", "DD-PBE0 single point, with a search for lower electronic states, in the DFT code, 3 runs (215 to 216 atoms): 26 to 92 s each on one H200.", "PBEsol single point, with a search for lower electronic states, in the DFT code, 6 runs (215 to 217 atoms): 145 to 642 s each on 8 vCPUs (AMD EPYC, AMD EPYC 9755, Intel Xeon)."]}